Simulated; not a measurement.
{"property": "energy of slip along a plane", "host": "BN", "host_structure": "wurtzite", "slip": "slip by 1/3[1 -1 0 0] on (0 0 0 1), in the glide set", "series": ["The slip by 1/3[1 -1 0 0] on (0 0 0 1), in the glide set in wurtzite crystals", "Slip in wurtzite BN"], "definition": "It's the generalised stacking-fault energy: the excess over the perfect crystal, for each unit of area, as the crystal above a plane slips on that below. Its highest value is the unstable fault energy, and isn't a dislocation's Peierls barrier. On the straight path the atoms and the cell relax only along the normal. No atom relaxes along the vector, and the plane keeps its smallest cell, so a lower route may exist. Where the plane has unlike gaps between its layers of atoms, the curve is for one of them, which the structure shows.", "method": "r²SCAN, with plane waves and PAW, in a leaning periodic cell of 20 atoms with no vacuum, and one slip plane in its 21 Å. The learned potential PET-MAD mapped 77 shifts, up to 0.5 Å to either side of the straight path. It found no route over 4% lower, and r²SCAN's top fell by under 2% when it was shaken and freed sideways. The plane waves faded out smoothly about a cutoff of 510 eV, with Gaussian smearing of 0.05 eV, and energies are taken to zero width. It was relaxed on 11×11×1 k-points, and its energy is on 18×18×1. The DFT code's search for lower electronic states ran on each final structure, and included magnetic ones. HSE06, PBEsol and LDA repeated the highest points and the end as single points on r²SCAN's structures, at 480, 480 and 480 eV. The structures were scaled by 0.999 for PBEsol and 0.992 for LDA, which brings the pure host to that functional's own volume. HSE06 took the coarser mesh, and its energies add r²SCAN's change from that to the finer one. There is no spin–orbit coupling, and no vibration or temperature. Neighbours are listed out to 1.90 Å, or to 1.22 times the nearest one's distance if that is more.", "known_errors": "The energy of slip hasn't been checked against measurements. Cells half as long again moved six curves' tops by 0.3% on average. A search on a wider grid, with about four times the points, found no lower unbroken path for any of 20 curves drawn at random.", "geometry_r2SCAN": {"vector_in_the_printed_cells_ang": [0.0, 1.469, 0.0], "its_length_ang": 1.469, "gap_between_the_atomic_planes_ang": 0.528}, "straight_path": {"highest_energy_mJ_per_m2": {"r2SCAN": 3448, "HSE06": 3579, "PBEsol": 3499, "LDA": 3664}, "agreement": "The methods agree on the sign. They span 216, or 6% of their mean size.", "its_share_of_the_vector": 0.5, "steepest_slope_r2SCAN_GPa": 77.48, "curve_r2SCAN": {"share_of_the_vector": [0.1, 0.2, 0.3, 0.4, 0.5, 0.6, 0.7, 0.8, 0.9, 1.0], "energy_mJ_per_m2": [527, 1609, 2615, 3251, 3448, 3200, 2511, 1446, 313, -236], "restoring_stress_GPa": [63.36, 76.52, 57.38, 28.6, -1.72, -32.1, -61.23, -80.5, -66.07, 0.0], "expansion_along_the_normal_ang": [0.01, 0.01, 0.02, 0.03, 0.03, 0.02, 0.0, -0.02, -0.03, -0.04], "gap_on_the_mesh_eV": [5.48, 4.49, 3.84, 3.06, 2.76, 2.93, 3.5, 4.17, 5.2, 5.84], "shortest_distance_across_the_plane_ang": ["N–B 1.50", "N–B 1.47", "N–B 1.44", "N–B 1.43", "N–B 1.43", "N–B 1.43", "N–B 1.44", "N–B 1.46", "N–B 1.50", "N–B 1.56"]}, "at_the_highest_point_r2SCAN": {"on_the_coarser_mesh_mJ_per_m2": 3449, "nearest_inequivalent_atoms": [{"element": "N", "height_ang": -2.39, "neighbours_ang": "3 B at 1.562, 1 B at 1.568", "bader_charge_e": -2.26}, {"element": "B", "height_ang": -1.86, "neighbours_ang": "1 N at 1.539, 3 N at 1.562", "bader_charge_e": 2.28}, {"element": "N", "height_ang": -0.32, "neighbours_ang": "2 B at 1.427, 1 B at 1.539", "bader_charge_e": -2.29}, {"element": "B", "height_ang": 0.32, "neighbours_ang": "2 N at 1.427, 1 N at 1.535", "bader_charge_e": 2.3}, {"element": "N", "height_ang": 1.86, "neighbours_ang": "1 B at 1.535, 3 B at 1.561", "bader_charge_e": -2.29}, {"element": "B", "height_ang": 2.39, "neighbours_ang": "3 N at 1.561, 1 N at 1.569", "bader_charge_e": 2.26}], "cell_ang": [[2.544, 0.0, 0.0], [1.272, 2.203, 0.0], [0.0, 0.734, 21.066]], "atoms_ang": ["B 1.272 0.734 0.319", "N 1.272 0.734 1.887", "B 2.544 1.469 2.421", "N 2.544 1.469 3.989", "B 1.272 0.734 4.523", "N 1.272 0.734 6.091", "B 2.544 1.469 6.622", "N 2.544 1.469 8.161", "B 1.272 1.469 8.808", "N 1.272 1.469 10.344", "B 2.544 2.203 10.874", "N 2.544 2.203 12.443", "B 1.272 1.469 12.977", "N 1.272 1.469 14.545", "B 2.544 2.203 15.079", "N 2.544 2.203 16.647", "B 1.272 1.469 17.181", "N 1.272 1.469 18.749", "B 2.544 2.203 19.283", "N 2.544 2.203 20.851"]}}, "energy_at_the_straight_path's_end_mJ_per_m2": {"r2SCAN": -236, "HSE06": -236, "PBEsol": -212, "LDA": -227}, "perfect_crystal_r2SCAN": {"space_group": "P6_3mc (186)", "unstrained_cell_to_which_the_indices_refer": {"a_ang": 2.544, "b_ang": 2.544, "c_ang": 4.208, "alpha": 90.0, "beta": 90.0, "gamma": 120.0}, "bulk_modulus_at_fixed_shape_and_sites_GPa": 391, "unstrained_gap_eV": 5.74, "atoms": [{"element": "B", "neighbours_ang": "3 N at 1.561, 1 N at 1.576", "bader_charge_e": 2.26}, {"element": "N", "neighbours_ang": "3 B at 1.561, 1 B at 1.576", "bader_charge_e": -2.26}]}, "run_times": ["r²SCAN relaxation of the perfect crystal, in the DFT code (4 atoms): 9 s on 8 vCPUs (AMD EPYC).", "a search of paths of slip on the learned potential PET-MAD (12 atoms): 37 s on 16 vCPUs (AMD EPYC).", "r²SCAN single points of the perfect crystal, in the DFT code (20 atoms): 19 s on 8 vCPUs (AMD EPYC 9755).", "r²SCAN relaxations and single points along a slip, in the DFT code, 2 runs (20 atoms): 91 to 246 s each on 16 vCPUs (AMD EPYC, AMD EPYC 9755).", "HSE06 single points on r²SCAN's structures, in the DFT code (20 atoms): 213 s on 16 vCPUs (AMD EPYC).", "PBEsol search for the perfect crystal's volume, in the DFT code (4 atoms): 8 s on 8 vCPUs (Intel Xeon).", "PBEsol single points on r²SCAN's structures, in the DFT code (20 atoms): 60 s on 16 vCPUs (Intel Xeon).", "LDA search for the perfect crystal's volume, in the DFT code (4 atoms): 10 s on 8 vCPUs (Intel Xeon).", "LDA single points on r²SCAN's structures, in the DFT code (20 atoms): 48 s on 16 vCPUs (Intel Xeon)."]}